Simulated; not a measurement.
{"material": "R-3c Ti₂O₃(0001) on Fm-3m K₂S(111)", "family": "metals on semiconductors and insulators", "design": {"substrate": "K2S", "film": "Ti2O3", "fit": 1}, "method": "One abrupt interface between two stoichiometric slabs in vacuum, at 0 K, with the film strained to the substrate. Indices are on the axes of each space group's standard setting. Each crystal was relaxed beforehand in r²SCAN+rVV10 in VASP. The learned potential PET-MAD ranked its faces and endings, and with D3 chose the arrangement, and but for magnetic metals and some other magnets set the film's thinning and inner displacements and each slab's far face, which DFT holds as they are. r²SCAN+rVV10 in our DFT code (PAW, 480 eV, dipole correction) relaxed up to 6 Å on each side of the interface, and the same atoms of each slab alone, for up to three pairs of endings. The values are those of the pair with the highest work of separation less the cost of its two cuts, which is the potential's less what the bare slabs gain in DFT. Band edges are those of the unstrained bulk crystals in HSE06, plus any spin–orbit shift from r²SCAN in VASP, lined up by the atoms' potentials in each slab's middle, and followed to the interface along any field there.", "check_against_measurements": {"summary": "The barriers were compared with published measurements on 249 pairs, whatever face was measured and with a pair's two barriers related by its measured gap, and were 0.45 eV off for electrons and 0.53 for holes (root mean square), with the largest misses on wide gaps. Their differences between two substrates under one metal beat predicting none, though for electrons only narrowly without the gaps of over 5 eV, but those between two metals on one substrate didn't: they were 0.44 eV off against 0.38, though 70% of those measured at 0.2 eV or more had the right sign. The works were compared with those of 62 pairs, mostly from liquid drops on ceramics or glass and then raised by 28% (the median by which the solid metals' calculated surface energies exceed their liquids' measured surface tensions), and were 0.76 J/m² too high on average, most of all on nitrides, SiC and diamond, and their differences were worse than predicting none (1.04 against 0.54 J/m²). The dipole is unchecked. Where two metals' barriers were calculated to differ by 0.65 eV or more, the measured difference was typically a third of that, so a ranking of metals is the calculation's, and may not hold in real contacts. The 25 electron barriers that were calculated at 0.6 eV or less, with 1.5 eV or more for holes, were 0.5 eV too low on average. About a fifth of the library was added after this comparison: most of its magnets, ordered alloys and semimetals, every crystal of over 24 atoms, and those with Pr, Nd or a noble gas. Eleven electron barriers with those metals, seven of them Cr's, were then 0.77 eV off, or 0.43 without Cr on BN, which was 2.2 eV too low. Three more were stopped unfinished.", "properties": {"electron barrier": {"bar": "missed, with an error in a change of substrate of 0.63 eV, against a bar of 0.40 and 1.31 for predicting no change", "least_change_taken_as_resolved": "0.65 eV"}, "hole barrier": {"bar": "missed, with an error in a change of substrate of 0.80 eV, against a bar of 0.40 and 1.71 for predicting no change", "least_change_taken_as_resolved": "0.8 eV"}}, "failed": {"a barrier's change between two metals on one substrate": "an error of 0.44 eV, against a bar of 0.40 and 0.38 for predicting no change", "work of separation": "an error in a change of 1.04 J/m², against a bar of 0.45 and 0.54 for predicting no change"}}, "known_limit": "Against measurements of liquid metals on crystals with a gap, this method's works of separation did worse than predicting no change. They are those of ideal, clean faces, and can be many times the measured ones, above all on diamond, SiC and nitrides. Our DFT code often warns that a k-mesh, which is shifted off Γ, lacks the crystal's symmetry. For 107 bulk crystals with that warning, the HSE06 gaps were within 0.1 eV of VASP's. Its effect on the slabs is untested.", "warnings": ["Nothing tests how far the two crystals would react in time, or whether this interface could be grown. Other faces, endings or oxygen contents can give very different values."], "caution": "Some of these results are doubtful; see the notes after them.", "substrate": {"formula": "K2S", "space_group": "Fm-3m", "lattice_lengths_A": [7.365, 7.365, 7.365], "face": "(111)", "cells_in_the_ending": 1, "outer_planes_before_relaxing": "K, S at 1.1 Å, K at 2.1 Å", "on_the_relaxed_bare_face": "each element's outermost atom lies at a depth of 0.0 Å for K and 1.0 Å for S", "hse06_gap_eV": 3.36, "r2scan_rvv10_gap_without_spin_orbit_coupling_eV": 2.68, "spin_orbit_coupling_included": false, "bare_ionisation_energy_eV": 3.84, "bare_electron_affinity_eV": 0.49}, "film": {"formula": "Ti2O3", "space_group": "R-3c", "lattice_lengths_A": [5.09, 5.09, 13.769], "face": "(0001)", "cells_in_the_ending": 1, "outer_planes_before_relaxing": "Ti, O₃ at 1.0 Å, Ti at 2.0 Å, Ti at 2.3 Å", "on_the_relaxed_bare_face": "each element's outermost atom lies at a depth of 0.0 Å for Ti and 0.4 Å for O", "note": "The lattice lengths are the unstrained crystal's, and the bare levels the strained film's.", "bare_work_function_eV": 3.47}, "fit": "1 cell of Ti₂O₃(0001) on 1 of K₂S(111), with [2-1-10] along [10-1], in 23.5 Å² and 45 atoms; the film is strained by +2.3% and +2.3% in the plane and −2.7% along its normal", "values": {"electron_barrier_eV": -0.11, "hole_barrier_eV": 3.47, "work_of_separation_J_per_m2": 1.59, "shortest_distance_across_A": 2.43, "interface_dipole_eV": 3.1}, "standard_errors": {"electron_barrier_eV": 0.2, "hole_barrier_eV": 0.2, "interface_dipole_eV": 0.2}, "definitions": {"electron_barrier_eV": "The substrate's conduction edge less the Fermi level.", "hole_barrier_eV": "The Fermi level less the substrate's valence edge.", "work_of_separation_J_per_m2": "The energy to part the interface into two relaxed slabs, with the film still strained.", "shortest_distance_across_A": "The shortest distance between an atom of the substrate and one of the film.", "interface_dipole_eV": "How far joining raises the film's levels against the substrate's, from where a common vacuum level puts them.", "standard_errors": "Rough allowances for tied endings, a field in a slab, charge in r²SCAN's bands or a semimetal's gap on the k-mesh. They aren't statistical, and leave out the method's own error."}, "search": ["the learned potential PET-MAD, with D3's dispersion, relaxed 32 placings, and has a work of separation of 1.66 J/m² for this one", "K₂S ends, before relaxing and in one cell of its face, in K, S at 1.1 Å, K at 2.1 Å", "Ti₂O₃ ends, before relaxing and in one cell of its face, in Ti, O₃ at 1.0 Å, Ti at 2.0 Å, Ti at 2.3 Å"], "other_endings": [], "bonding": "shortest distance across 2.43 Å (Ti–S, the film's atom first); contacts within 1.17 times their covalent radii and 0.7 Å of both atoms' shortest: Ti–S 4.3 per nm² at 2.43 Å, O–K 12.8 per nm² at 2.64–2.65 Å, Ti–K 4.3 per nm² at 3.31 Å", "structure": {"cell_A": [[5.208, 0.0, 0.0], [-2.604, 4.51, 0.0], [0.0, 0.0, 46.08]], "symbols": "K S K K S K K S K K S K K S K Ti O O O Ti Ti O O O Ti Ti O O O Ti Ti O O O Ti Ti O O O Ti Ti O O O Ti", "substrate_atoms": 15, "positions_from_the_learned_potential_A": [[2.61, 1.51, 6.84], [0.01, 3.01, 7.89], [0.01, 0.01, 8.97], [-0.0, 3.01, 11.09], [-2.6, 4.51, 12.13], [2.6, 1.5, 13.19], [-2.6, 4.51, 15.32], [2.6, 1.5, 16.38], [0.0, 3.01, 17.45], [2.6, 1.5, 19.57], [0.0, 3.01, 20.64], [0.0, 0.0, 21.49], [0.01, 3.0, 23.75], [-2.59, 4.5, 24.74], [2.62, 1.5, 25.57], [2.61, 1.5, 39.24], [0.94, 4.5, 38.84], [-1.76, 3.06, 38.83], [0.84, 1.44, 38.83], [0.01, 3.0, 37.85], [-2.6, 4.5, 37.68], [1.68, 3.05, 36.62], [-0.87, 4.43, 36.62], [-0.78, 1.53, 36.62], [2.62, 1.49, 35.66], [0.01, 3.0, 35.35], [0.98, 1.5, 34.38], [3.43, 0.08, 34.39], [3.43, 2.91, 34.39], [-2.59, 4.5, 33.43], [2.61, 1.5, 33.11], [-0.96, 4.5, 32.16], [-0.81, 1.41, 32.15], [1.8, 3.09, 32.15], [0.01, 3.0, 31.17], [-2.59, 4.5, 30.9], [-1.67, 2.96, 29.91], [0.88, 1.56, 29.9], [0.82, 4.47, 29.9], [2.62, 1.5, 28.91], [0.01, 3.0, 28.69], [4.27, 1.48, 27.64], [1.8, 2.93, 27.64], [1.78, 0.07, 27.64], [-2.59, 4.5, 27.15]], "relaxed_positions_A": [[2.61, 1.51, 6.84], [0.01, 3.01, 7.89], [0.01, 0.01, 8.97], [-0.0, 3.01, 11.09], [-2.6, 4.51, 12.13], [2.6, 1.5, 13.19], [-2.6, 4.51, 15.32], [2.6, 1.5, 16.38], [0.0, 3.01, 17.45], [2.6, 1.5, 19.57], [0.0, 3.01, 20.64], [0.0, -0.0, 21.58], [0.01, 3.0, 23.78], [-2.59, 4.5, 24.77], [2.62, 1.5, 25.61], [2.61, 1.5, 39.26], [0.94, 4.5, 38.85], [-1.76, 3.06, 38.85], [0.84, 1.44, 38.85], [0.01, 3.0, 37.86], [-2.6, 4.5, 37.69], [1.68, 3.05, 36.64], [-0.87, 4.43, 36.64], [-0.78, 1.53, 36.63], [2.61, 1.49, 35.68], [0.01, 3.0, 35.36], [0.98, 1.5, 34.4], [3.43, 0.08, 34.4], [3.43, 2.91, 34.4], [-2.59, 4.5, 33.45], [2.61, 1.5, 33.12], [-0.96, 4.5, 32.17], [-0.81, 1.41, 32.17], [1.8, 3.09, 32.17], [0.01, 3.0, 31.22], [-2.59, 4.5, 30.91], [-1.64, 2.99, 29.93], [0.85, 1.57, 29.93], [0.83, 4.44, 29.93], [2.62, 1.49, 28.92], [0.01, 3.0, 28.7], [4.27, 1.5, 27.68], [1.78, 2.93, 27.68], [1.8, 0.06, 27.68], [-2.59, 4.5, 27.19]], "largest_force_eV_per_A": 0.071}, "notes_on_the_results": {"warnings": ["The Fermi level has reached r²SCAN's own conduction band, whose carriers hold it back, so the barriers are less sure. The edges are read just behind the relaxed atoms.", "A negative barrier's size isn't reliable, since the edges were corrected after the charge had settled, and the k-mesh misses the band's extremum. It means that there is little or no barrier, and that the other is about the gap."]}, "run_times": ["structure search with the learned potential PET-MAD and D3 (45 atoms): 121 s on 16 vCPUs (AMD EPYC).", "r²SCAN+rVV10 potentials and edges of a bulk crystal in our DFT code (3 atoms): 11 s on 16 vCPUs (AMD EPYC).", "HSE06 band edges of a bulk crystal in our DFT code (3 atoms): 8 s on 16 vCPUs (AMD EPYC).", "r²SCAN+rVV10 relaxation of a slab in our DFT code, 3 runs (15 to 45 atoms): 19 to 390 s each on 16 vCPUs (Intel Xeon).", "r²SCAN+rVV10 single point of a slab in our DFT code, 3 runs (15 to 45 atoms): 19 to 141 s each on 16 vCPUs (Intel Xeon)."]}